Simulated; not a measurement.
{"reaction": "CuCl + N2H4 → Cu(NH2NH) + HCl", "what": "Protolysis in the gas: the NH2NH of N2H4 takes the place of Cl on Cu, and that leaves with its H.", "about": "One reaction of two uncharged molecules in the gas. The first is a precursor for atomic layer or chemical vapour deposition, a fragment of one or the product of its earlier exchanges, and the other a co-reactant, etchant, by-product or radical that it may meet. Such reactions run where doses overlap, and are only analogues of those on a surface. The reaction was listed by rule, so the same pair may react faster in another way, and its molecules may never have been made. Each is taken as a monomer, though some, such as BH3 and many of Al's, dimerise. Formulas show which atoms are joined, and no multiple bonds.", "method": {"program": "PySCF 2.15.1, in Gaussian basis sets with density fitting. Elements beyond Kr have scalar-relativistic core potentials, and lighter ones no relativity.", "search": "The learned potential OrbMol-v2 searched each molecule's shapes, conformers and spins. It sought the path from random guesses with the bonds half made, and by drawing the free molecules together, and followed each saddle down on both sides. Isomers of one complex are taken to interconvert freely.", "structures": "The lowest few forms of each molecule and the lowest path's saddles were relaxed in ωB97X-D3(BJ), in def2-TZVP with def2-SVP on C and H. So were that path's intermediates, and the reactants' complex and the deepest one where the potential binds them by over 34 kJ/mol, in one whole spin. That functional also gave the harmonic vibrations (by finite differences), the dipoles, the Mayer bond orders and the Hirshfeld charges, whose free atoms are spherical, spin-restricted Hartree–Fock ones.", "energies": "Single points on those structures in def2-TZVPD, with no counterpoise correction. ωB97M-V is the main method, and each molecule has the spin that is lowest in it. Open shells are unrestricted, and so is a singlet saddle, pair's complex or molecule with a partly filled d shell, where ωB97X-D3(BJ) finds that lower. Those states were tested for stability only in that functional, from which the others start. The d⁰ molecules of Cr, Ru and Os were tested too, unless a doubt says otherwise, but are taken as open shells only where all four functionals prefer that by 8 kJ/mol or more, since exact exchange favours it. Other singlet molecules are restricted and untested. r²SCAN has no exact exchange, and usually puts barriers too low. Spin–orbit coupling is left out, but for the levels of free O, OH and halogen atoms, which are from separate first-order PBE0 runs in our DFT code.", "CCSD(T)": "On restricted Hartree–Fock orbitals with a frozen core, in def2-TZVPP, plus MP2's change on going to def2-QZVPP. It isn't extrapolated to a complete basis. Transition metals' outer s and p shells, and the d shells of Ga to Br and In to I, are correlated in these valence bases with no counterpoise correction, which overbinds their saddles and complexes (by up to 26 kJ/mol, or 39%, in a few tests in MP2).", "thermal_terms": "Ideal gases at 1 bar, of rigid rotors with unscaled harmonic vibrations, each in one conformer. The entropy of modes under about 100 cm⁻¹ is damped by Grimme's formula. All the methods share these terms.", "rates": "Transition-state theory from the free reactants over each saddle, with Eckart's tunnelling. That is in series with their meeting, as hard spheres 5 Å across, and with the products' parting, by detailed balance with such a meeting (or for a single product, with its falling apart at kT/h). They're forward rates, in the limit of high pressure, with any complex in a steady state. An error of 10 kJ/mol changes one eightfold at 300 °C. The shared entropies' error can be tenfold too, and isn't in the spread."}, "known_errors": ["Against measurements on small molecules, ωB97M-V missed three of our five marks. Its reaction enthalpies are off by 7 kJ/mol on average (8%) in 27 cases with no transition metal, which passed, and by 20 (24%) in 14 with one, which missed. Its 16 rates of abstraction are off threefold on average, which passed. Its 12 other rates are off twentyfold, and their changes between like cases by 106%, which missed. The worst are its only two of transition metals: Ti(NMe2)4 with NH3 is ten million times too slow, for no known reason, and Fe(CO)4 with H2, which changes spin, 20,000 times too fast. Its 20 activation energies are off by 7 kJ/mol (42%), which missed. In that order CCSD(T), which lacks that Ti case, is off by 6%, 16%, elevenfold, eightfold and 21%. Four more cases have no calculated rate. Nearly all the rates are of silanes and germanes, and none is of Mo, W, Ru, Rh or Ir, nor of an exchange between centres, a silylation, an addition to an oxo or a transfer of O.", "In 47 random cases with a rate, most of them small, a separate search from other random starts gave one over ten times higher in 1 (2%), by 300,000 times, and over ten times lower in 2.", "DFT refines only the potential's lowest saddle for a stage, unless that fails. "], "molecules": {"CuCl": {"spin": "singlet", "reacting_bonds": ["Cu–Cl 2.08 Å, order 0.94"], "charges_e": ["Cu +0.42"], "dipole_D": 5.57, "symmetry_number": 1}, "N2H4": {"spin": "singlet", "reacting_bonds": ["H–N 1.02 Å, order 0.99"], "dipole_D": 2.04, "symmetry_number": 2}, "Cu(NH2NH)": {"spin": "singlet", "reacting_bonds": ["Cu–N 1.84 Å, order 1.01; summed over that group's 2 donor atoms, 1.08"], "charges_e": ["Cu +0.32"], "dipole_D": 4.08, "symmetry_number": 1}, "HCl": {"spin": "singlet", "reacting_bonds": ["H–Cl 1.28 Å, order 0.99"], "dipole_D": 1.26, "symmetry_number": 1}}, "reaction_enthalpy_at_298_K_kJ_mol": {"ωB97M-V": 148.1, "PW6B95-D3(BJ)": 140.6, "PBE0-D3(BJ)": 138.7, "r²SCAN-D4": 115.8, "CCSD(T)": 139.2, "range": "32.3 kJ/mol, 24% of their mean size", "signs": "agree"}, "of_which_zero_point_kJ_mol": -14.3, "reaction_entropy_at_298_K_J_mol_K": 3.4, "ωB97M-V_reaction_free_energy_at_1_bar_kJ_mol": {"100 °C": 146.8, "200 °C": 146.1, "300 °C": 145.3, "400 °C": 144.3}, "paths": [{"whole_spin": "singlet", "tries": 64, "path": "The lowest found. A lower one may exist.", "stages": [{"no_barrier": "On the potential the free products can fall together into the reactants' complex with no barrier. ωB97X-D3(BJ) single points at 22 places on that approach, from +2 to -340 kJ/mol over those molecules in their lowest spins, show none over 4 kJ/mol, though one between two of them wouldn't show, and that functional and basis tend to bind more than ωB97M-V does."}], "lowest_complexes_found": [{"what": "the reactants' complex", "enthalpy_over_the_free_reactants_at_298_K_kJ_mol": {"ωB97M-V": -156.1, "PW6B95-D3(BJ)": -153.3, "PBE0-D3(BJ)": -161.0, "r²SCAN-D4": -182.2, "range": "28.9 kJ/mol, 18% of their mean size", "signs": "agree"}, "entropy_at_298_K_J_mol_K": -135.5, "parting": ["Cu–Cl 2.09 Å, order 0.97", "H–N 1.02 Å, order 0.96"], "forming": ["Cu–N 1.96 Å, order 0.53", "H–Cl 4.45 Å, order 0.00"], "charge_on_the_first_reactants_atoms_e": -0.22}]}], "rates": {"no_saddle": "The methods enter only by the reaction's free energy, so their agreement says nothing of the rate's error.", "°C": [100, 200, 300, 400], "log10_rate_constant_cm3_per_molecule_and_s": {"ωB97M-V": [-29.9, -25.4, -22.5, -20.4], "PW6B95-D3(BJ)": [-28.9, -24.6, -21.8, -19.9], "PBE0-D3(BJ)": [-28.6, -24.4, -21.7, -19.7], "r²SCAN-D4": [-25.4, -21.9, -19.6, -17.9], "CCSD(T)": [-28.7, -24.5, -21.7, -19.7], "range": [4.5, 3.5, 2.9, 2.5]}, "ωB97M-V_log10_chance_per_collision": [-20.6, -16.2, -13.3, -11.2], "ωB97M-V_limited_at_300_°C_by": "the products' parting, so this is only a ceiling, and the need to line up can make the real rate far lower"}, "doubts": ["Some of these results are doubtful; see the notes after them."], "notes_on_the_results": {"doubts": ["At 100 °C and 1 bar a complex's free energy in ωB97M-V is 105 kJ/mol under both the free reactants' and the products'. So once collisions have cooled it the pair can be held there, and the products may come far more slowly than this rate, which counts only free reactants."]}, "run_times": ["search over shapes, conformers and spins, with the learned potential OrbMol-v2, 4 runs (2 to 6 atoms): 8 to 40 s each on 4 vCPUs (AMD EPYC).", "ωB97X-D3(BJ) relaxations and vibrations, and single points in four functionals, in PySCF, 2 runs (2 to 6 atoms): 22 to 280 s each on 16 vCPUs (AMD EPYC).", "ωB97X-D3(BJ) relaxations and vibrations, and single points in four functionals, in PySCF, 2 runs (2 to 6 atoms): 8 to 35 s each on 4 vCPUs (AMD EPYC).", "search for a reaction's path, with the learned potential OrbMol-v2 (8 atoms): 159 s on 16 vCPUs (AMD EPYC).", "ωB97X-D3(BJ) single points along a path, in PySCF (8 atoms): 281 s on 8 vCPUs (AMD EPYC).", "ωB97X-D3(BJ) relaxation of a complex, its vibrations, and single points in four functionals, in PySCF (8 atoms): 198 s on 8 vCPUs (AMD EPYC).", "CCSD(T) in a triple-zeta basis, and MP2 in that and a quadruple-zeta one, in PySCF, 3 runs (2 to 6 atoms): 4 to 59 s each on 4 vCPUs (AMD EPYC).", "CCSD(T) in a triple-zeta basis, and MP2 in that and a quadruple-zeta one, in PySCF (6 atoms): 180 s on 8 vCPUs (AMD EPYC)."]}